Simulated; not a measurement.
{"material": "Pnnm FeP₂(101) on Pmc2₁ InGaN₂(100) [wurtzite (11-20)]", "family": "junctions of semiconductors and insulators", "design": {"substrate": "InGaN2", "film": "FeP2", "fit": 1}, "method": "One abrupt interface between two stoichiometric slabs in vacuum, at 0 K, with the film strained to the substrate. Indices are on the axes of each space group's standard setting. Each crystal was relaxed beforehand in r²SCAN+rVV10 in VASP. The learned potential PET-MAD ranked its faces and endings, and with D3 chose the arrangement, and but for magnetic metals and some other magnets set the film's thinning and inner displacements and each slab's far face, which DFT holds as they are. r²SCAN+rVV10 in our DFT code (PAW, 480 eV, dipole correction) relaxed up to 6 Å on each side of the interface, and the same atoms of each slab alone, for up to three pairs of endings. The values are those of the pair with the highest work of separation less the cost of its two cuts, which is the potential's less what the bare slabs gain in DFT. Band edges are those of the unstrained bulk crystals in HSE06, plus any spin–orbit shift from r²SCAN in VASP, lined up by the atoms' potentials in each slab's middle, and followed to the interface along any field there.", "check_against_measurements": {"summary": "The valence offsets were compared with published measurements on 103 pairs, whatever face was measured, and the conduction offsets on 40, many of them derived from measured gaps. They were 0.91 and 0.93 eV off (root mean square). Half of the valence offsets were within 0.38 eV, but 19 missed by over 1 eV, and the worst by 3.9 eV. Sorted afterwards, those with a face that is said to be made neutral by a partly filled plane, or with a warning of a field, did no better than predicting no change, and those with a gap of over 6 eV were about 1.2 eV off. The work and the dipole are unchecked. About a fifth of the library was added after this comparison: most of its magnets, ordered alloys and semimetals, every crystal of over 24 atoms, and those with Pr, Nd or a noble gas.", "properties": {"valence offset": {"bar": "missed, with a mean error in a change of 0.92 eV, against a bar of 0.35 and 1.76 for predicting no change", "least_change_taken_as_resolved": "0.95 eV"}, "conduction offset": {"bar": "missed, with a mean error in a change of 0.70 eV, against a bar of 0.35 and 1.42 for predicting no change", "least_change_taken_as_resolved": "0.95 eV"}}}, "warnings": ["Under this face, InGaN₂'s ordered cell has planes with unlike shares of In and Ga, where a random alloy's are alike. So its bare levels and the values belong to this ordering and ending, and needn't be the alloy's.", "InGaN₂ is a small ordered cell, which stands for a crystal whose mixed atoms are usually disordered. Its gap and band edges may differ from a random one's by a few tenths of an eV.", "Nothing tests how far the two crystals would react in time, or whether this interface could be grown. Other faces, endings or oxygen contents can give very different values."], "caution": "Some of these results are doubtful; see the notes after them.", "substrate": {"formula": "InGaN2", "space_group": "Pmc2_1", "lattice_lengths_A": [3.341, 5.848, 5.45], "face": "(100)", "cells_in_the_ending": 1, "outer_planes_before_relaxing": "In₂N₂, Ga₂N₂ at 1.7 Å", "on_the_relaxed_bare_face": "each element's outermost atom lies at a depth of 0.0 Å for N, 0.1 Å for In and 1.6 Å for Ga", "hse06_gap_eV": 1.59, "r2scan_rvv10_gap_without_spin_orbit_coupling_eV": 0.82, "spin_orbit_coupling_included": true, "bare_ionisation_energy_eV": 5.53, "bare_electron_affinity_eV": 3.94}, "film": {"formula": "FeP2", "space_group": "Pnnm", "lattice_lengths_A": [4.918, 5.621, 2.711], "face": "(101)", "cells_in_the_ending": 1, "outer_planes_before_relaxing": "P₂, Fe₂ at 0.4 Å, P₂ at 0.8 Å, P₂ at 2.4 Å", "on_the_relaxed_bare_face": "each element's outermost atom lies at a depth of 0.0 Å for P and 0.4 Å for Fe", "note": "The lattice lengths are the unstrained crystal's, and the bare levels the strained film's.", "hse06_gap_eV": 1.61, "r2scan_rvv10_gap_without_spin_orbit_coupling_eV": 0.68, "spin_orbit_coupling_included": false, "bare_ionisation_energy_eV": 5.83, "bare_electron_affinity_eV": 4.22}, "fit": "1 cell of FeP₂(101) on 1 of InGaN₂(100), with [10-1] along [001], in 31.9 Å² and 116 atoms; the film is strained by +4.0% and −3.0% in the plane and −0.2% along its normal", "values": {"valence_offset_eV": 0.88, "conduction_offset_eV": 0.9, "work_of_separation_J_per_m2": 2.73, "shortest_distance_across_A": 1.76, "interface_dipole_eV": 1.18, "alignment": "staggered (type II), with the lower conduction edge in InGaN₂ and the higher valence edge in FeP₂"}, "standard_errors": {"valence_offset_eV": 0.2, "conduction_offset_eV": 0.2, "interface_dipole_eV": 0.2}, "definitions": {"valence_offset_eV": "The film's valence edge less the substrate's.", "conduction_offset_eV": "The film's conduction edge less the substrate's.", "work_of_separation_J_per_m2": "The energy to part the interface into two relaxed slabs, with the film still strained.", "shortest_distance_across_A": "The shortest distance between an atom of the substrate and one of the film.", "interface_dipole_eV": "How far joining raises the film's levels against the substrate's, from where a common vacuum level puts them.", "standard_errors": "Rough allowances for tied endings, a field in a slab, charge in r²SCAN's bands or a semimetal's gap on the k-mesh. They aren't statistical, and leave out the method's own error."}, "search": ["the learned potential PET-MAD, with D3's dispersion, relaxed 32 placings of 2 pairs of endings, and has a work of separation of 2.68 J/m² for this one", "InGaN₂ ends, before relaxing and in one cell of its face, in In₂N₂, Ga₂N₂ at 1.7 Å", "FeP₂ ends, before relaxing and in one cell of its face, in P₂, Fe₂ at 0.4 Å, P₂ at 0.8 Å, P₂ at 2.4 Å", "InGaN₂'s indices are on its ordered cell's axes, and its (100) is the (11-20) face of its parent wurtzite"], "other_endings": ["in the same DFT with InGaN₂ ending in Ga₂N₂, In₂N₂ at 1.7 Å, which ranks 0.43 J/m² behind: valence offset +0.96 eV, conduction offset +0.98 eV, dipole +0.07 eV and work of separation 2.30 J/m², with a bare ionisation energy of 6.71 eV for InGaN₂ and P–N nearest across (its joined cell's furthest atom, of P, moved 0.36 Å; less sure, for charge in r²SCAN's own bands and states deep in a bare slab's gap)"], "bonding": "shortest distance across 1.76 Å (P–N, the film's atom first); contacts within 1.17 times their covalent radii and 0.7 Å of both atoms' shortest: P–N 6.3 per nm² at 1.76 Å, Fe–In 6.3 per nm² at 2.50 Å, P–In 6.3 per nm² at 2.81 Å", "structure": {"cell_A": [[5.45, 0.0, 0.0], [0.0, 5.848, 0.0], [0.0, 0.0, 60.48]], "symbols": "Ga Ga N N In In N N Ga Ga N N In In N N Ga Ga N N In In N N Ga Ga N N In In N N Ga Ga N N In In N N Ga Ga N N In In N N Ga Ga N N In In N N P P Fe Fe P P P P Fe Fe P P P P Fe Fe P P P P Fe Fe P P P P Fe Fe P P P P Fe Fe P P P P Fe Fe P P P P Fe Fe P P P P Fe Fe P P P P Fe Fe P P", "substrate_atoms": 56, "positions_from_the_learned_potential_A": [[2.82, 3.64, 7.78], [0.09, 2.21, 7.78], [4.62, 3.78, 7.45], [1.89, 2.07, 7.46], [5.43, 4.88, 9.09], [2.7, 0.97, 9.09], [2.15, 4.76, 9.2], [4.87, 1.09, 9.2], [2.74, 3.85, 10.87], [0.01, 2.0, 10.87], [4.68, 3.78, 10.82], [1.96, 2.07, 10.82], [0.0, 4.84, 12.5], [2.73, 1.01, 12.5], [2.17, 4.77, 12.5], [4.9, 1.08, 12.5], [2.73, 3.86, 14.18], [0.01, 1.99, 14.18], [4.68, 3.76, 14.18], [1.95, 2.09, 14.18], [0.0, 4.84, 15.85], [2.73, 1.01, 15.85], [2.17, 4.77, 15.85], [4.9, 1.08, 15.85], [2.73, 3.86, 17.52], [0.01, 1.99, 17.52], [4.68, 3.76, 17.52], [1.95, 2.09, 17.52], [0.0, 4.84, 19.19], [2.73, 1.01, 19.19], [2.17, 4.77, 19.19], [4.9, 1.08, 19.19], [2.73, 3.86, 20.86], [0.01, 1.99, 20.86], [4.68, 3.76, 20.86], [1.95, 2.09, 20.86], [0.0, 4.84, 22.53], [2.73, 1.01, 22.53], [2.17, 4.77, 22.53], [4.9, 1.08, 22.53], [2.73, 3.86, 24.2], [0.01, 1.99, 24.2], [4.68, 3.76, 24.2], [1.95, 2.09, 24.2], [0.0, 4.87, 25.85], [2.73, 0.98, 25.85], [2.17, 4.75, 25.88], [4.89, 1.1, 25.88], [2.73, 3.79, 27.5], [0.0, 2.06, 27.5], [4.67, 3.83, 27.53], [1.94, 2.02, 27.53], [5.32, 4.86, 29.27], [2.59, 0.98, 29.27], [2.11, 4.57, 29.19], [4.84, 1.27, 29.19], [4.38, 0.65, 53.03], [1.66, 5.21, 53.03], [5.13, 4.46, 52.67], [2.4, 1.4, 52.67], [0.39, 2.27, 52.53], [3.11, 3.59, 52.53], [3.07, 0.7, 50.77], [0.34, 5.16, 50.77], [3.74, 4.38, 50.38], [1.02, 1.47, 50.38], [4.47, 2.26, 49.99], [1.74, 3.6, 49.99], [1.78, 0.7, 48.43], [4.5, 5.15, 48.43], [2.47, 4.39, 48.03], [5.2, 1.46, 48.03], [3.18, 2.23, 47.63], [0.45, 3.62, 47.63], [0.51, 0.7, 46.06], [3.23, 5.15, 46.06], [1.2, 4.39, 45.66], [3.93, 1.46, 45.66], [1.91, 2.23, 45.26], [4.63, 3.62, 45.26], [4.69, 0.7, 43.69], [1.96, 5.15, 43.69], [5.38, 4.39, 43.29], [2.66, 1.46, 43.29], [0.64, 2.23, 42.89], [3.36, 3.62, 42.89], [3.42, 0.7, 41.32], [0.69, 5.15, 41.32], [4.11, 4.39, 40.92], [1.39, 1.46, 40.92], [4.82, 2.23, 40.52], [2.09, 3.62, 40.52], [2.15, 0.7, 38.95], [4.87, 5.15, 38.95], [2.84, 4.39, 38.55], [0.12, 1.46, 38.55], [3.55, 2.23, 38.15], [0.82, 3.62, 38.15], [0.88, 0.7, 36.58], [3.6, 5.15, 36.58], [1.57, 4.39, 36.18], [4.3, 1.46, 36.18], [2.28, 2.23, 35.76], [5.0, 3.62, 35.76], [5.08, 0.71, 34.23], [2.36, 5.14, 34.22], [0.34, 4.4, 33.83], [3.07, 1.45, 33.83], [1.02, 2.27, 33.41], [3.74, 3.58, 33.4], [3.74, 0.63, 31.83], [1.02, 5.22, 31.84], [4.47, 4.31, 31.56], [1.74, 1.54, 31.55], [5.19, 2.01, 30.76], [2.47, 3.84, 30.77]], "relaxed_positions_A": [[2.82, 3.64, 7.78], [0.09, 2.21, 7.78], [4.62, 3.78, 7.45], [1.89, 2.07, 7.46], [5.43, 4.88, 9.09], [2.7, 0.97, 9.09], [2.15, 4.76, 9.2], [4.87, 1.09, 9.2], [2.74, 3.85, 10.87], [0.01, 2.0, 10.87], [4.68, 3.78, 10.82], [1.96, 2.07, 10.82], [0.0, 4.84, 12.5], [2.73, 1.01, 12.5], [2.17, 4.77, 12.5], [4.9, 1.08, 12.5], [2.73, 3.86, 14.18], [0.01, 1.99, 14.18], [4.68, 3.76, 14.18], [1.95, 2.09, 14.18], [0.0, 4.84, 15.85], [2.73, 1.01, 15.85], [2.17, 4.77, 15.85], [4.9, 1.08, 15.85], [2.73, 3.86, 17.52], [0.01, 1.99, 17.52], [4.68, 3.76, 17.52], [1.95, 2.09, 17.52], [0.0, 4.84, 19.19], [2.73, 1.01, 19.19], [2.17, 4.77, 19.19], [4.9, 1.08, 19.19], [2.73, 3.86, 20.86], [0.01, 1.99, 20.86], [4.68, 3.76, 20.86], [1.95, 2.09, 20.86], [0.0, 4.84, 22.53], [2.73, 1.01, 22.53], [2.17, 4.77, 22.53], [4.9, 1.08, 22.53], [2.73, 3.86, 24.2], [0.01, 1.99, 24.2], [4.68, 3.76, 24.2], [1.95, 2.09, 24.2], [0.0, 4.86, 25.86], [2.73, 0.98, 25.86], [2.16, 4.75, 25.87], [4.89, 1.1, 25.87], [2.73, 3.79, 27.5], [0.0, 2.05, 27.5], [4.67, 3.82, 27.52], [1.94, 2.03, 27.52], [5.3, 4.84, 29.3], [2.57, 1.01, 29.3], [2.11, 4.6, 29.17], [4.84, 1.25, 29.17], [4.36, 0.65, 53.07], [1.64, 5.21, 53.07], [5.11, 4.46, 52.72], [2.38, 1.4, 52.72], [0.37, 2.27, 52.58], [3.09, 3.59, 52.58], [3.05, 0.7, 50.82], [0.32, 5.16, 50.82], [3.72, 4.38, 50.42], [1.0, 1.47, 50.42], [4.45, 2.25, 50.04], [1.72, 3.6, 50.04], [1.76, 0.7, 48.48], [4.48, 5.15, 48.48], [2.45, 4.39, 48.08], [5.18, 1.46, 48.08], [3.16, 2.23, 47.68], [0.42, 3.62, 47.67], [0.49, 0.7, 46.11], [3.21, 5.15, 46.11], [1.18, 4.39, 45.71], [3.91, 1.46, 45.71], [1.89, 2.23, 45.31], [4.6, 3.62, 45.3], [4.67, 0.7, 43.74], [1.94, 5.15, 43.74], [5.36, 4.39, 43.34], [2.64, 1.46, 43.34], [0.62, 2.23, 42.94], [3.33, 3.62, 42.93], [3.4, 0.7, 41.37], [0.67, 5.15, 41.37], [4.09, 4.39, 40.97], [1.37, 1.46, 40.97], [4.8, 2.23, 40.57], [2.06, 3.62, 40.56], [2.13, 0.7, 39.0], [4.85, 5.15, 39.0], [2.82, 4.39, 38.6], [0.1, 1.46, 38.6], [3.53, 2.23, 38.19], [0.8, 3.62, 38.19], [0.86, 0.7, 36.63], [3.58, 5.15, 36.63], [1.55, 4.39, 36.23], [4.28, 1.46, 36.23], [2.25, 2.23, 35.81], [4.97, 3.62, 35.8], [5.03, 0.72, 34.25], [2.31, 5.13, 34.25], [0.29, 4.42, 33.85], [3.02, 1.43, 33.85], [0.98, 2.27, 33.45], [3.7, 3.57, 33.45], [3.72, 0.64, 31.84], [1.0, 5.21, 31.84], [4.47, 4.27, 31.59], [1.75, 1.58, 31.59], [5.19, 1.97, 30.74], [2.46, 3.88, 30.74]], "largest_force_eV_per_A": 0.01}, "notes_on_the_results": {"warnings": ["Alone, the slab of FeP₂ has states deep in its gap, as a face that isn't fully reconstructed does. Its bare levels, the dipole and the work may therefore be far from a real surface's, and so may the line-up where the crystals hardly bond.", "In r²SCAN's narrower gaps the two crystals' bands overlap, so charge that passes between them may make the offsets too small."]}, "run_times": ["structure search with the learned potential PET-MAD and D3 (116 atoms): 200 s on 16 vCPUs (AMD EPYC).", "r²SCAN+rVV10 potentials and edges of a bulk crystal in our DFT code, 2 runs (6 to 8 atoms): 4 to 7 s each on 16 vCPUs (AMD EPYC).", "HSE06 band edges of a bulk crystal in our DFT code, 2 runs (6 to 8 atoms): 6 to 22 s each on 16 vCPUs (AMD EPYC).", "r²SCAN+rVV10 relaxation of a slab in our DFT code, 5 runs (56 to 116 atoms): 55 to 941 s each on 16 vCPUs (AMD EPYC, Intel Xeon).", "r²SCAN+rVV10 single point of a slab in our DFT code, 5 runs (56 to 116 atoms): 35 to 175 s each on 16 vCPUs (AMD EPYC, Intel Xeon)."]}